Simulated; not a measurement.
{"formula": "Lu2Ta2O7", "space_group": "Fd-3m", "property": "pair of antisites", "of": {"defect": "Lu and Ta on each other's sites", "charge": 0}, "method": {"name": "r²SCAN supercell, relaxed in a fixed cell", "program": "dft", "known_error": "It wasn't checked against measurement; in our tests larger cells changed it by up to 0.52 eV, and may change it by more where the two atoms aren't neighbours or leave their sites."}, "notes": ["The values leave out spin–orbit coupling."], "caution": "The crystal's structure or ground state is in some doubt; see the notes after the results.", "values": {"energy_to_exchange_two_nearby_atoms_eV": null}, "structure": {"origin_choice": 2, "cell": {"a": 10.145}, "sites": [["Lu", "16c", 0, 0, 0], ["Ta", "16d", 0.5, 0.5, 0.5], ["O", "8a", 0.125, 0.125, 0.125], ["O", "48f", 0.4015, 0.125, 0.125]], "relaxed_in": "r²SCAN", "starting_structure": "a guess, made by putting other elements into another crystal's structure, and relaxing or resizing it with learned potentials"}, "ground_state": {"method": "r²SCAN", "program": "dft", "energy_above_hull_meV_per_atom": 126, "magnetic_order": "none"}, "notes_on_the_results": {"notes": ["Its energy isn't settled. The crystal itself has a lower form, into which the defect lets it relax. With both atoms back on their own sites, the supercell of 88 atoms relaxes to 57 meV per atom under the crystal, or 5.01 eV in all. There Ta has moved furthest, by 0.44 Å, and to within 0.1 Å the space group is C2. In a supercell of 88 atoms that repeats every 10.1 Å, the calculation gave 1.70 eV for the exchange of Lu–Ta (3.59 Å). The swap is set against the supercell relaxed without it, which lies 5.01 eV under the undistorted crystal. A lone swap's energy in this crystal may be very different, so nothing here counts as a value. A learned potential (PET-OMat) finds the crystal itself ready to distort, as DFT does, so DFT started from the undistorted crystal. Other minima weren't looked for, and one may be lower.", "The remaining notes are on the crystal's structure and ground state.", "The ground state's bands, in r²SCAN, touch or overlap only slightly, and that functional can close a real gap."]}, "run_times": {"this_property": ["The learned potential PET-OMat, relaxations of a supercell with an antisite pair (88 atoms, 1 defect position): 40 s on 16 vCPUs (AMD EPYC).", "r²SCAN relaxation in a fixed cell, 2 runs (88 atoms, 3×3×3 k-mesh): 5.0 min (12 steps) and 8.2 min (18 steps) on 16 vCPUs (Intel Xeon).", "r²SCAN single point, 4 runs (88 atoms): from 4.0 min (3×3×3 k-mesh, spin-polarised) to 9.7 min (128 k-points) on 16 vCPUs (Intel Xeon), summing to 24 min.", "r²SCAN single point, 2 runs (22 atoms): 24 s (108 k-points) and 48 s (8×8×8 k-mesh) on 4 vCPUs (Intel Xeon).", "Together these used 10 vCPU-hours.", "Its runs, timed or not, include those on the perfect crystal."]}}